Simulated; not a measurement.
{"property": "how strain changes a point defect's energies", "host": "zinc-blende GaAs", "formula": "GaAs", "defect": "As on a site of Ga paired with O on a site of As", "symbol": "As_Ga–O_As", "method": "Plane-wave PAW DFT, in a supercell of 256 sites with one k-point away from Γ, Gaussian smearing of 0.01 eV and no symmetry, at 0 K and without vibrations, dispersion or spin–orbit coupling. Each charge starts from its own lowest site, structure and spin, which a search of many sites, rebonded shapes and random moves had found in r²SCAN and HSE06, without strain and with an older build. Other low shapes or spins were tried again here, and any that came lower was taken. HSE06 relaxed the atoms to 0.005 eV/Å without strain, and to 0.01 at each strain of the series. DD-r²SCAN and r²SCAN each moved the atoms again, without strain. Each method has its own lattice and elastic constants, and its cutoff's middle is 510 eV in HSE06, 570 eV in DD-r²SCAN and 570 eV in r²SCAN. DD-r²SCAN is a dielectric-dependent global hybrid on r²SCAN, whose 8.6% of exact exchange is the inverse of r²SCAN's optical permittivity. G₀W₀ gives only the slope of the host's gap, on r²SCAN's orbitals and lattice and among 6×6×6 k-points, and warned that its gap or screening isn't converged. Each relaxed cell was searched for lower electronic states. A strained one starts from the unstrained structure and magnetic order, so another form may come lower under strain. Dipoles come from the stress less the perfect supercell's, averaged over the defect's own symmetry. Charged formation energies have Kumagai and Oba's correction, with r²SCAN's static permittivity and its slope in the strain. Their dipoles take the band edge's own slope, in place of the program's estimated offset.", "known_error": "Against measurements, and as a share of their mean size, HSE06 missed the volumes of 12 dopants in Si, Ge, GaAs and diamond by 20% on average, the pressure shifts of 16 levels in Si, Ge, GaAs and InP by 19%, and the traceless dipoles of 6 defects in Si and diamond by 26%, with every clear sign right. Most of those levels' shifts are largely the band's own. No other host was checked, and so no oxide or nitride.", "definitions": "Strain and stress are positive in tension. The conventional cell's a lies along x and its b in the plane of x and y, and tensors are listed as xx, yy, zz, yz, xz and xy. The elastic dipole is minus the formation energy's slope in the strain, with the atoms' chemical potentials fixed. The relaxation volume is that energy's slope in the pressure, where 1 Å³ is 6.24 meV/GPa. It's the crystal's change of volume at a fixed number of sites. An atom's listed neighbours are only its nearest, and may leave out bonds that are over about a tenth longer. A charged defect's values depend on where its electrons go, and have the Fermi level tied to the valence band's top unless they name the conduction band. Where a strain splits either edge, dipoles and slopes take its mean, while the series takes the highest valence state and the lowest conduction one. Under biaxial strain the crystal is a film on the named plane with a free face, and under uniaxial stress a bar along the named direction with free sides, both by linear elasticity. Slopes are for the printed orientation under each equivalent plane or direction. The series takes at each sign the one that lowers the energy most, as if the defect could turn. Each charge is oriented and turned by itself, so the difference of two charges' printed slopes needn't be a level's.", "notes": [], "host_crystal": {"space_group": "F-43m", "a_b_c_Å": {"HSE06": [5.683, 5.683, 5.683], "DD-r²SCAN": [5.658, 5.658, 5.658], "r²SCAN": [5.668, 5.668, 5.668]}, "volume_per_atom_Å3": {"HSE06": 22.95, "DD-r²SCAN": 22.64, "r²SCAN": 22.76}, "bulk_modulus_GPa": {"HSE06": 72, "DD-r²SCAN": 75, "r²SCAN": 72}, "elastic_constants_in_HSE06_GPa": {"C11": 117, "C12": 50, "C44": 60}, "band_gap_eV": {"HSE06": 1.29, "DD-r²SCAN": 1.4, "r²SCAN": 0.96}, "gap_under_pressure_meV_per_GPa": {"HSE06": 118.0, "DD-r²SCAN": 113.3, "r²SCAN": 110.7, "G₀W₀": 123.9}, "dipole_to_add_per_unit_charge_for_the_conduction_band_in_HSE06_eV": [8.5, 8.5, 8.5, 0.0, 0.0, 0.0]}, "states": [{"charge": 1, "net_spin_μB": 0, "structure_in_HSE06": {"point_group_within_0.04_Å": "3m", "in_words": "One O has 3 Ga at 1.99 Å, and lies 0.74 Å from a site of As, which in the perfect crystal has 4 neighbours at a mean 2.46 Å. One As has 3 As at 2.47 Å, and lies on a site of Ga, which in the perfect crystal has 4 neighbours at a mean 2.46 Å. The host's other largest moves are Ga by 0.35 Å, Ga by 0.35 Å and Ga by 0.35 Å.", "nearest_atoms_Å": ["O 0.91 0.91 -0.91", "As -0.91 -0.91 0.91", "Ga -0.61 1.82 -1.82", "Ga 1.82 1.82 0.61", "Ga 1.82 -0.61 -1.82", "As -2.40 -2.40 -0.37", "As 0.37 -2.40 2.40", "As -2.40 0.37 2.40"]}, "Bader_charges_and_volumes_in_HSE06": "O -1.31 e and 15.7 Å³; As +0.10 e and 26.4 Å³; the perfect host's As -0.81 e and 29.4 Å³; the perfect host's Ga +0.81 e and 16.5 Å³", "elastic_dipole_eV": {"HSE06": [-7.4, -7.4, -7.4, -6.6, -6.6, 6.6], "DD-r²SCAN": [-7.2, -7.2, -7.2, -6.7, -6.7, 6.7], "r²SCAN": [-6.9, -6.9, -6.9, -6.4, -6.4, 6.4]}, "relaxation_volume_Å3": {"HSE06": -16.4, "DD-r²SCAN": -15.5, "r²SCAN": -15.2}, "relaxation_volume_with_the_Fermi_level_at_the_conduction_band_Å3": {"HSE06": 2.5, "DD-r²SCAN": 2.7, "r²SCAN": 2.6}, "slopes_of_the_formation_energy": {"meV_per_%_of_biaxial_strain": {"(0 0 1), (0 1 0), (1 0 0)": {"HSE06": 85, "DD-r²SCAN": 83, "r²SCAN": 79}}, "meV_per_%_of_strain_under_uniaxial_stress": {"[1 1 0], [1 0 -1], [0 1 -1]": {"HSE06": -26, "DD-r²SCAN": -27, "r²SCAN": -27}, "[1 -1 0], [0 1 1], [1 0 1]": {"HSE06": 109, "DD-r²SCAN": 108, "r²SCAN": 104}}}}, {"charge": -1, "net_spin_μB": 0, "structure_in_HSE06": {"point_group_within_0.04_Å": "m", "in_words": "One O has 2 Ga at 1.85 Å, and lies 0.89 Å from a site of As, which in the perfect crystal has 4 neighbours at a mean 2.46 Å. One As has 2 As at 2.50 Å, 1 Ga at 2.67 Å and 1 O at 2.75 Å, and lies 0.82 Å from a site of Ga, which in the perfect crystal has 4 neighbours at a mean 2.46 Å. The host's other largest moves are Ga by 0.57 Å, Ga by 0.34 Å, Ga by 0.34 Å and As by 0.32 Å.", "nearest_atoms_Å": ["O -1.16 -0.52 -0.52", "As 1.16 0.52 0.52", "Ga -1.86 0.84 -1.55", "Ga -1.86 -1.55 0.84", "As 2.59 2.37 -0.35", "As 2.59 -0.35 2.37", "Ga 1.31 -1.37 -1.37", "As -0.20 -2.95 -2.95"]}, "Bader_charges_and_volumes_in_HSE06": "O -1.31 e and 16.0 Å³; As +0.09 e and 24.7 Å³", "elastic_dipole_eV": {"HSE06": [0.2, -9.5, -9.5, 5.0, -2.7, -2.7], "DD-r²SCAN": [0.0, -9.6, -9.6, 5.2, -2.6, -2.6], "r²SCAN": [-0.1, -9.3, -9.3, 5.0, -2.5, -2.5]}, "relaxation_volume_Å3": {"HSE06": -14.0, "DD-r²SCAN": -13.6, "r²SCAN": -13.7}, "relaxation_volume_with_the_Fermi_level_at_the_conduction_band_Å3": {"HSE06": -32.9, "DD-r²SCAN": -31.8, "r²SCAN": -31.5}, "slopes_of_the_formation_energy": {"meV_per_%_of_biaxial_strain": {"(0 0 1), (0 1 0)": {"HSE06": 13, "DD-r²SCAN": 13, "r²SCAN": 15}, "(1 0 0)": {"HSE06": 192, "DD-r²SCAN": 191, "r²SCAN": 184}}, "meV_per_%_of_strain_under_uniaxial_stress": {"[1 1 0], [1 0 1]": {"HSE06": 34, "DD-r²SCAN": 34, "r²SCAN": 32}, "[1 -1 0], [1 0 -1]": {"HSE06": -21, "DD-r²SCAN": -20, "r²SCAN": -18}, "[0 1 1]": {"HSE06": 44, "DD-r²SCAN": 42, "r²SCAN": 40}, "[0 1 -1]": {"HSE06": 145, "DD-r²SCAN": 147, "r²SCAN": 141}}}}], "levels": [{"transition": "(+1/-1)", "notes": ["In r²SCAN it lies outside the gap."], "above_the_valence_band_eV": {"HSE06": 1.22, "DD-r²SCAN": 1.2, "r²SCAN": 0.97}, "growth_of_its_distance_from_the_valence_band_meV_per_GPa": {"HSE06": 8, "DD-r²SCAN": 6, "r²SCAN": 4}, "growth_of_its_distance_from_the_conduction_band_meV_per_GPa": {"HSE06": 110, "DD-r²SCAN": 107, "r²SCAN": 106}}], "agreement_of_the_methods": "Each of the defect's volumes and slopes has 3 methods. Of the 15 that aren't close to zero, they agree on every sign, and their range is a median 5% of the largest size. They agree on the order of the charges' volumes.", "series_in_HSE06": {"hydrostatic_pressure": {"volume_change_%": [-1.5, 0.0, 1.5], "pressure_GPa": [1.12, 0.0, -1.04], "band_gap_eV": [1.413, 1.285, 1.158], "charge_+1": {"change_in_formation_energy_meV": [-114, 0, 107], "the_same_at_the_conduction_band_meV": [14, 0, -20], "mean_distance_from_O_to_its_3_nearest_Ga_Å": [1.981, 1.989, 1.997], "mean_distance_from_As_to_its_3_nearest_As_Å": [2.461, 2.47, 2.479]}, "charge_-1": {"change_in_formation_energy_meV": [-103, 0, 88], "mean_distance_from_O_to_its_2_nearest_Ga_Å": [1.851, 1.848, 1.846], "mean_distance_from_As_to_its_2_nearest_As_Å": [2.487, 2.498, 2.508]}, "(+1/-1)_above_the_valence_band_eV": [1.229, 1.224, 1.214], "notes": ["At +1.5%, (+1/-1) lies in the conduction band, so the charge -1 isn't stable in the gap there, though the supercell holds it."]}, "biaxial_strain_on_(0 0 1)_unless_another_is_named": {"strain_%": [-2.0, -1.0, 0.0, 1.0, 2.0], "stress_GPa": [-2.67, -1.29, 0.0, 1.2, 2.32], "volume_change_per_unit_strain": 1.15, "band_gap_eV": [1.393, 1.343, 1.285, 1.115, 0.947], "rise_of_the_valence_top_beyond_its_mean_slope_meV": [83, 39, 0, 72, 139], "what_spin–orbit_coupling_would_add_to_that_rise_meV": [1, 0, 0, -30, -49], "charge_+1": {"change_in_formation_energy_meV": [-120, -54, 0, 149, 281], "the_same_at_the_conduction_band_meV": [-12, 4, 0, -21, -57], "mean_distance_from_O_to_its_3_nearest_Ga_Å": [1.976, 1.982, 1.989, 1.995, 2.003], "mean_distance_from_As_to_its_3_nearest_As_Å": [2.457, 2.463, 2.47, 2.477, 2.484]}, "charge_-1": {"plane": ["(1 0 0)", "(1 0 0)", null, "(0 0 1)", "(0 0 1)"], "change_in_formation_energy_meV": [-506, -241, 0, -68, -151], "mean_distance_from_O_to_its_2_nearest_Ga_Å": [1.834, 1.84, 1.848, 1.842, 1.839], "mean_distance_from_As_to_its_2_nearest_As_Å": [2.481, 2.491, 2.498, 2.505, 2.511]}, "(+1/-1)_above_the_valence_band_eV": [1.031, 1.13, 1.224, 1.115, 1.008], "notes": ["At +2%, (+1/-1) lies in the conduction band, so the charge -1 isn't stable in the gap there, though the supercell holds it."]}, "uniaxial_stress_along_[1 1 0]_unless_another_is_named": {"strain_%": [-1.0, 0.0, 1.0], "stress_GPa": [-1.25, 0.0, 1.19], "volume_change_per_unit_strain": 0.56, "band_gap_eV": [1.271, 1.285, 1.201], "rise_of_the_valence_top_beyond_its_mean_slope_meV": [60, 0, 34], "what_spin–orbit_coupling_would_add_to_that_rise_meV": [-25, 0, -7], "charge_+1": {"direction": ["[1 -1 0]", null, "[1 1 0]"], "change_in_formation_energy_meV": [-52, 0, 4], "the_same_at_the_conduction_band_meV": [-66, 0, -80], "mean_distance_from_O_to_its_3_nearest_Ga_Å": [1.984, 1.989, 1.99], "mean_distance_from_As_to_its_3_nearest_As_Å": [2.465, 2.47, 2.472]}, "charge_-1": {"direction": ["[0 1 -1]", null, "[1 -1 0]"], "change_in_formation_energy_meV": [-209, 0, -66], "mean_distance_from_O_to_its_2_nearest_Ga_Å": [1.843, 1.848, 1.841], "mean_distance_from_As_to_its_2_nearest_As_Å": [2.49, 2.498, 2.504]}, "(+1/-1)_above_the_valence_band_eV": [1.146, 1.224, 1.189]}}, "run_times": ["HSE06 relaxation and search for lower states of the perfect supercell, in the DFT code (256 atoms): 126 s on one H200.", "HSE06 relaxation and search for lower states, in the DFT code, 2 runs (256 atoms): 122 to 134 s each on one H200.", "HSE06 relaxations and searches for lower states under strain of the perfect supercell, in the DFT code (256 atoms): 252 s on one H100.", "HSE06 relaxations and searches for lower states under strain of the perfect supercell, in the DFT code, 5 runs (256 atoms): 242 to 463 s each on one H200.", "HSE06 relaxations and searches for lower states under strain, in the DFT code, 2 runs (256 atoms): 956 to 1,005 s each on one H200.", "r²SCAN relaxation and search for lower states of the perfect supercell, in the DFT code (256 atoms): 332 s on 32 vCPUs (AMD EPYC).", "r²SCAN relaxation, in the DFT code, 2 runs (256 atoms): 304 to 497 s each on 32 vCPUs (AMD EPYC).", "DD-r²SCAN relaxation and search for lower states of the perfect supercell, in the DFT code (256 atoms): 180 s on one H100.", "DD-r²SCAN relaxation and search for lower states, in the DFT code, 2 runs (256 atoms): 149 to 163 s each on one H200.", "r²SCAN relaxation and search for lower states, in the DFT code, 2 runs (256 atoms): 551 to 1,295 s each on 32 vCPUs (Intel Xeon)."]}